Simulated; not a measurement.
{"material": "Fm-3m Co₂MnSi(111) on R-3m Bi₂Te₃(0001)", "family": "metals on semiconductors and insulators", "design": {"substrate": "Bi2Te3", "film": "Co2MnSi", "fit": 1}, "method": "One abrupt interface between two stoichiometric slabs in vacuum, at 0 K, with the film strained to the substrate. Indices are on the axes of each space group's standard setting. Each crystal was relaxed beforehand in r²SCAN+rVV10 in VASP. The learned potential PET-MAD ranked its faces and endings, and with D3 chose the arrangement, and but for magnetic metals and some other magnets set the film's thinning and inner displacements and each slab's far face, which DFT holds as they are. r²SCAN+rVV10 in our DFT code (PAW, 480 eV, dipole correction) relaxed up to 6 Å on each side of the interface, and the same atoms of each slab alone, for up to three pairs of endings. The values are those of the pair with the highest work of separation less the cost of its two cuts, which is the potential's. Band edges are those of the unstrained bulk crystals in HSE06, plus any spin–orbit shift, lined up by the atoms' potentials in each slab's middle, and followed to the interface along any field there. The spin–orbit shifts of Bi₂Te₃ are HSE06's own, on that build. They're how far the whole zone's edges move, against the mean potential, when the coupling is turned on.", "check_against_measurements": {"summary": "The barriers were compared with published measurements on 249 pairs, whatever face was measured and with a pair's two barriers related by its measured gap, and were 0.45 eV off for electrons and 0.53 for holes (root mean square), with the largest misses on wide gaps. Their differences between two substrates under one metal beat predicting none, though for electrons only narrowly without the gaps of over 5 eV, but those between two metals on one substrate didn't: they were 0.44 eV off against 0.38, though 70% of those measured at 0.2 eV or more had the right sign. The works were compared with those of 62 pairs, mostly from liquid drops on ceramics or glass and then raised by 28% (the median by which the solid metals' calculated surface energies exceed their liquids' measured surface tensions), and were 0.76 J/m² too high on average, most of all on nitrides, SiC and diamond, and their differences were worse than predicting none (1.04 against 0.54 J/m²). The dipole is unchecked. Where two metals' barriers were calculated to differ by 0.65 eV or more, the measured difference was typically a third of that, so a ranking of metals is the calculation's, and may not hold in real contacts. The 25 electron barriers that were calculated at 0.6 eV or less, with 1.5 eV or more for holes, were 0.5 eV too low on average. About a fifth of the library was added after this comparison: most of its magnets, ordered alloys and semimetals, every crystal of over 24 atoms, and those with Pr, Nd or a noble gas. Eleven electron barriers with those metals, seven of them Cr's, were then 0.77 eV off, or 0.43 without Cr on BN, which was 2.2 eV too low. Three more were stopped unfinished.", "properties": {"electron barrier": {"bar": "missed, with an error in a change of substrate of 0.63 eV, against a bar of 0.40 and 1.31 for predicting no change", "least_change_taken_as_resolved": "0.65 eV"}, "hole barrier": {"bar": "missed, with an error in a change of substrate of 0.80 eV, against a bar of 0.40 and 1.71 for predicting no change", "least_change_taken_as_resolved": "0.8 eV"}}, "failed": {"a barrier's change between two metals on one substrate": "an error of 0.44 eV, against a bar of 0.40 and 0.38 for predicting no change", "work of separation": "an error in a change of 1.04 J/m², against a bar of 0.45 and 0.54 for predicting no change"}}, "known_limit": "Against measurements of liquid metals on crystals with a gap, this method's works of separation did worse than predicting no change. They are those of ideal, clean faces, and can be many times the measured ones, above all on diamond, SiC and nitrides. Our DFT code often warns that a k-mesh, which is shifted off Γ, lacks the crystal's symmetry. For 107 bulk crystals with that warning, the HSE06 gaps were within 0.1 eV of VASP's. Its effect on the slabs is untested.", "warnings": ["Nothing tests how far the two crystals would react in time, or whether this interface could be grown. Other faces, endings or oxygen contents can give very different values."], "caution": "Some of these results are doubtful; see the notes after them.", "substrate": {"formula": "Bi2Te3", "space_group": "R-3m", "lattice_lengths_A": [4.393, 4.393, 31.582], "face": "(0001)", "cells_in_the_ending": 1, "outer_planes_before_relaxing": "Te, Bi at 1.7 Å", "on_the_relaxed_bare_face": "each element's outermost atom lies at a depth of 0.0 Å for Te and 1.7 Å for Bi", "hse06_gap_eV": 0.08, "r2scan_rvv10_gap_without_spin_orbit_coupling_eV": 0.72, "spin_orbit_coupling_included": true, "bare_ionisation_energy_eV": 5.3, "bare_electron_affinity_eV": 5.21}, "film": {"formula": "Co2MnSi", "space_group": "Fm-3m", "lattice_lengths_A": [5.573, 5.573, 5.573], "face": "(111)", "cells_in_the_ending": 1, "outer_planes_before_relaxing": "Mn, Co at 0.8 Å, Si at 1.6 Å, Co at 2.4 Å", "on_the_relaxed_bare_face": "each element's outermost atom lies at a depth of 0.0 Å for Mn, 1.0 Å for Co and 1.8 Å for Si", "note": "The lattice lengths are the unstrained crystal's, and the bare levels the strained film's.", "bare_work_function_eV": 3.93}, "fit": "4 cells of Co₂MnSi(111) on 3 of Bi₂Te₃(0001), with [1-10] along [10-10], in 50.1 Å² and 109 atoms; the film is strained by −3.5% and −3.5% in the plane and +3.8% along its normal", "values": {"electron_barrier_eV": null, "hole_barrier_eV": null, "work_of_separation_J_per_m2": 1.97, "shortest_distance_across_A": 2.6, "interface_dipole_eV": null}, "standard_errors": {"electron_barrier_eV": null, "hole_barrier_eV": null, "interface_dipole_eV": null}, "definitions": {"electron_barrier_eV": "The substrate's conduction edge less the Fermi level.", "hole_barrier_eV": "The Fermi level less the substrate's valence edge.", "work_of_separation_J_per_m2": "The energy to part the interface into two relaxed slabs, with the film still strained.", "shortest_distance_across_A": "The shortest distance between an atom of the substrate and one of the film.", "interface_dipole_eV": "How far joining raises the film's levels against the substrate's, from where a common vacuum level puts them.", "standard_errors": "Rough allowances for tied endings, a field in a slab, charge in r²SCAN's bands or a semimetal's gap on the k-mesh. They aren't statistical, and leave out the method's own error."}, "search": ["the learned potential PET-MAD, with D3's dispersion, relaxed 30 placings of 3 pairs of endings, and has a work of separation of 2.71 J/m² for this one", "Bi₂Te₃ ends, before relaxing and in one cell of its face, in Te, Bi at 1.7 Å", "Co₂MnSi ends, before relaxing and in one cell of its face, in Mn, Co at 0.8 Å, Si at 1.6 Å, Co at 2.4 Å", "the potential has no spin, and was given Ni in place of Co", "in the search, ferromagnetic Co₂MnSi kept its bulk's structure throughout"], "other_endings": [], "bonding": "shortest distance across 2.60 Å (Co–Te, the film's atom first); contacts within 1.17 times their covalent radii and 0.7 Å of both atoms' shortest: Co–Te 6.0 per nm² at 2.60 Å, Mn–Te 17.9 per nm² at 2.68–2.74 Å, Co–Bi 2.0 per nm² at 2.73 Å, Mn–Bi 6.0 per nm² at 2.78 Å", "structure": {"cell_A": [[0.0, 7.609, 0.0], [-6.59, -3.805, 0.0], [0.0, 0.0, 57.6]], "symbols": "Te Bi Te Bi Te Te Bi Te Bi Te Te Bi Te Bi Te Te Bi Te Bi Te Te Bi Te Bi Te Te Bi Te Bi Te Te Bi Te Bi Te Te Bi Te Bi Te Te Bi Te Bi Te Co Si Co Mn Co Si Co Mn Co Si Co Mn Co Si Co Mn Co Si Co Mn Co Si Co Mn Co Si Co Mn Co Si Co Mn Co Si Co Mn Co Si Co Mn Co Si Co Mn Co Si Co Mn Co Si Co Mn Co Si Co Mn Co Si Co Mn Co Si Co Mn", "substrate_atoms": 45, "positions_from_the_learned_potential_A": [[-4.39, 0.0, 7.26], [-2.19, 1.27, 8.97], [-4.39, 2.54, 11.03], [-4.39, 0.0, 13.07], [-2.2, 1.27, 14.79], [-4.39, 2.54, 17.8], [-2.2, 3.8, 19.52], [-2.2, 1.27, 21.56], [-4.39, 2.54, 23.59], [-2.2, 3.8, 25.31], [-2.2, 1.27, 28.33], [-4.39, 2.54, 30.05], [-4.34, 0.05, 32.14], [-2.18, 1.26, 36.07], [-5.43, 3.18, 36.22], [-6.58, -3.8, 7.26], [-4.39, -2.53, 8.97], [-6.59, -1.26, 11.03], [-6.59, -3.8, 13.07], [-4.39, -2.54, 14.79], [-6.59, -1.27, 17.8], [-4.39, -0.0, 19.52], [-4.39, -2.54, 21.56], [-6.59, -1.27, 23.59], [-4.39, -0.0, 25.31], [-4.39, -2.54, 28.33], [-0.0, 2.54, 30.05], [-0.08, 0.02, 32.15], [-4.4, -2.54, 33.75], [-5.48, -0.68, 36.22], [-2.19, 3.81, 7.26], [-6.58, 1.27, 8.97], [-2.19, -1.26, 11.03], [-2.2, 3.8, 13.07], [-0.0, 5.07, 14.79], [-2.2, -1.27, 17.8], [-0.0, -0.0, 19.52], [-0.0, 5.07, 21.56], [-2.2, -1.27, 23.59], [-0.0, -0.0, 25.31], [-6.59, 1.27, 28.33], [-2.2, -1.27, 30.05], [-2.18, 3.73, 32.15], [-0.01, 5.07, 33.89], [-2.23, 5.08, 36.22], [-3.28, -0.64, 50.34], [-1.08, 6.97, 49.51], [-2.18, 1.26, 48.67], [-3.28, -0.64, 47.84], [-1.08, 6.97, 47.0], [-2.18, 1.26, 46.17], [-3.28, -0.64, 45.33], [-1.08, 6.97, 44.5], [-2.18, 1.26, 43.66], [-3.28, -0.64, 42.83], [-1.08, 6.97, 41.99], [-2.18, 1.26, 41.16], [-3.28, -0.64, 40.32], [-1.08, 6.97, 39.49], [-2.18, 1.26, 38.65], [-3.28, -0.64, 37.82], [-3.28, 3.16, 50.34], [-1.08, 3.16, 49.51], [-2.18, 5.06, 48.67], [-3.28, 3.16, 47.84], [-1.08, 3.16, 47.0], [-2.18, 5.06, 46.17], [-3.28, 3.16, 45.33], [-1.08, 3.16, 44.5], [-2.18, 5.06, 43.66], [-3.28, 3.16, 42.83], [-1.08, 3.16, 41.99], [-2.18, 5.06, 41.16], [-3.28, 3.16, 40.32], [-1.08, 3.16, 39.49], [-2.18, 5.06, 38.65], [-3.28, 3.16, 37.82], [-6.57, -2.55, 50.34], [-4.38, 5.06, 49.51], [-5.47, -0.64, 48.67], [-6.57, -2.55, 47.84], [-4.38, 5.06, 47.0], [-5.47, -0.64, 46.17], [-6.57, -2.55, 45.33], [-4.38, 5.06, 44.5], [-5.47, -0.64, 43.66], [-6.57, -2.55, 42.83], [-4.38, 5.06, 41.99], [-5.47, -0.64, 41.16], [-6.57, -2.55, 40.32], [-4.38, 5.06, 39.49], [-5.47, -0.64, 38.65], [-6.57, -2.55, 37.82], [-6.57, 1.26, 50.34], [-4.38, 1.26, 49.51], [-5.47, 3.16, 48.67], [-6.57, 1.26, 47.84], [-4.38, 1.26, 47.0], [-5.47, 3.16, 46.17], [-6.57, 1.26, 45.33], [-4.38, 1.26, 44.5], [-5.47, 3.16, 43.66], [-6.57, 1.26, 42.83], [-4.38, 1.26, 41.99], [-5.47, 3.16, 41.16], [-6.57, 1.26, 40.32], [-4.38, 1.26, 39.49], [-5.47, 3.16, 38.65], [-6.57, 1.26, 37.82]], "relaxed_positions_A": [[-4.39, 0.0, 7.26], [-2.19, 1.27, 8.97], [-4.39, 2.54, 11.03], [-4.39, 0.0, 13.07], [-2.2, 1.27, 14.79], [-4.39, 2.54, 17.8], [-2.2, 3.8, 19.52], [-2.2, 1.27, 21.56], [-4.39, 2.54, 23.59], [-2.2, 3.8, 25.31], [-2.2, 1.27, 28.33], [-4.39, 2.54, 30.05], [-4.33, 0.04, 32.1], [-2.19, 1.26, 35.95], [-5.46, 3.18, 36.11], [-6.58, -3.8, 7.26], [-4.39, -2.53, 8.97], [-6.59, -1.26, 11.03], [-6.59, -3.8, 13.07], [-4.39, -2.54, 14.79], [-6.59, -1.27, 17.8], [-4.39, 0.0, 19.52], [-4.39, -2.54, 21.56], [-6.59, -1.27, 23.59], [-4.39, 0.0, 25.31], [-4.39, -2.54, 28.33], [0.0, 2.54, 30.05], [-0.06, 0.03, 32.11], [-4.39, -2.54, 33.78], [-5.49, -0.66, 36.11], [-2.19, 3.81, 7.26], [-6.58, 1.27, 8.97], [-2.19, -1.26, 11.03], [-2.2, 3.8, 13.07], [0.0, 5.07, 14.79], [-2.2, -1.27, 17.8], [0.0, 0.0, 19.52], [0.0, 5.07, 21.56], [-2.2, -1.27, 23.59], [0.0, 0.0, 25.31], [-6.59, 1.27, 28.33], [-2.2, -1.27, 30.05], [-2.19, 3.73, 32.1], [0.0, 5.07, 33.9], [-2.21, 5.08, 36.11], [-3.29, -0.64, 50.18], [-1.09, 6.97, 49.35], [-2.19, 1.26, 48.51], [-3.29, -0.64, 47.68], [-1.09, 6.97, 46.84], [-2.19, 1.26, 46.01], [-3.29, -0.64, 45.17], [-1.09, 6.97, 44.34], [-2.19, 1.26, 43.5], [-3.29, -0.64, 42.69], [-1.09, 6.97, 41.89], [-2.19, 1.26, 41.07], [-3.29, -0.64, 40.21], [-1.09, 6.98, 39.39], [-2.19, 1.26, 38.68], [-3.29, -0.63, 37.67], [-3.29, 3.16, 50.18], [-1.09, 3.16, 49.35], [-2.19, 5.07, 48.51], [-3.29, 3.16, 47.68], [-1.09, 3.16, 46.84], [-2.19, 5.07, 46.01], [-3.29, 3.16, 45.17], [-1.09, 3.16, 44.34], [-2.19, 5.07, 43.5], [-3.29, 3.16, 42.69], [-1.09, 3.16, 41.89], [-2.19, 5.07, 41.07], [-3.29, 3.16, 40.22], [-1.1, 3.16, 39.39], [-2.19, 5.07, 38.7], [-3.28, 3.16, 37.67], [-6.58, -2.54, 50.18], [-4.39, 5.07, 49.35], [-5.48, -0.64, 48.51], [-6.58, -2.54, 47.68], [-4.39, 5.07, 46.84], [-5.48, -0.64, 46.01], [-6.58, -2.54, 45.17], [-4.39, 5.07, 44.34], [-5.48, -0.64, 43.5], [-6.58, -2.54, 42.69], [-4.39, 5.07, 41.89], [-5.48, -0.64, 41.07], [-6.58, -2.54, 40.21], [-4.39, 5.07, 39.4], [-5.49, -0.64, 38.7], [-6.59, -2.55, 37.67], [-6.58, 1.26, 50.18], [-4.39, 1.26, 49.35], [-5.48, 3.16, 48.51], [-6.58, 1.26, 47.68], [-4.39, 1.26, 46.84], [-5.48, 3.16, 46.01], [-6.58, 1.26, 45.17], [-4.39, 1.26, 44.34], [-5.48, 3.16, 43.5], [-6.58, 1.26, 42.69], [-4.39, 1.26, 41.89], [-5.48, 3.16, 41.07], [-6.58, 1.26, 40.21], [-4.38, 1.26, 39.39], [-5.48, 3.17, 38.7], [-6.58, 1.27, 37.71]], "largest_force_eV_per_A": 0.069}, "notes_on_the_results": {"warnings": ["Spin–orbit coupling may close or invert Bi₂Te₃'s gap, so its edges may be out by a few tenths of an eV.", "The Fermi level has reached r²SCAN's own conduction band, whose carriers hold it back, so the barriers are less sure. The edges are read just behind the relaxed atoms.", "The joined cell has rearranged, moving an atom of Bi in Bi₂Te₃ by 1.8 Å, and another search could end elsewhere.", "The comparison with measurements had no search of the whole zone, and took every spin–orbit shift from r²SCAN, so it doesn't test how the edges of Bi₂Te₃ are found here."], "why_null": "Values of electron_barrier_eV, hole_barrier_eV and interface_dipole_eV that aren't known to be sound are left out."}, "run_times": ["structure search with the learned potential PET-MAD and D3 (109 atoms): 194 s on 16 vCPUs (AMD EPYC).", "r²SCAN+rVV10 potentials and edges of a bulk crystal in our DFT code (5 atoms): 7 s on 16 vCPUs (AMD EPYC).", "HSE06 band edges of a bulk crystal in our DFT code (5 atoms): 10 s on 16 vCPUs (AMD EPYC).", "r²SCAN+rVV10 relaxation of a slab in our DFT code (109 atoms): 3,281 s on 60 vCPUs (AMD EPYC).", "r²SCAN+rVV10 single point of a slab in our DFT code (109 atoms): 1,239 s on 60 vCPUs (AMD EPYC).", "r²SCAN+rVV10 relaxation of a slab in our DFT code, 2 runs (45 to 64 atoms): 37 to 942 s each on 16 vCPUs (AMD EPYC, Intel Xeon).", "r²SCAN+rVV10 single point of a slab in our DFT code, 2 runs (45 to 64 atoms): 89 to 516 s each on 16 vCPUs (AMD EPYC, Intel Xeon).", "r²SCAN+rVV10 relaxation of a slab in our DFT code, with no result as it stopped with an error, 2 runs: 908 to 942 s each on 16 vCPUs (AMD EPYC).", "HSE06 band edges of Bi₂Te₃, at listed points and over the zone, in our DFT code (5 atoms): 14 s on 16 vCPUs (AMD EPYC).", "HSE06 band edges of Bi₂Te₃ over the zone, without and with spin–orbit coupling, each started from r²SCAN, in our DFT code (5 atoms): 174 s on 16 vCPUs (Intel Xeon)."]}